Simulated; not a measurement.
{"formula": "Zr2Ir5Ga", "space_group": "Pbam", "property": "plasma frequency and Fermi velocity", "method": {"name": "r²SCAN", "program": "The DFT code and BoltzTraP2 26.3.1", "known_error": "In our tests on 28 metals, its plasma frequencies missed the measured ones by 13% in the median and were mostly too high, most of all in the magnets Fe and FeSn, at 1.7 and 2.6 times the measured."}, "notes": ["BoltzTraP2 interpolated the bands from 972 irreducible k-points. The sums over the Fermi surface are at 300 K, without spin–orbit coupling. The plasma frequency is Drude's, unscreened. All electrons are taken to have one mean free path λ, which isn't calculated. Correlations that make electrons heavier are left out."], "structure": {"cell": {"a": 5.559, "b": 11.067, "c": 4.051}, "sites": [["Zr", "4g", 0.2027, 0.1358, 0], ["Ir", "2b", 0, 0, 0.5], ["Ir", "4g", 0.2055, 0.3854, 0], ["Ir", "4h", 0.0445, 0.7528, 0.5], ["Ga", "2d", 0, 0.5, 0.5]], "relaxed_in": "r²SCAN", "starting_structure": "a guess, made by putting other elements into another crystal's structure, and relaxing or resizing it with learned potentials"}, "values": {"plasma_frequency_eV": 2.65, "rms_fermi_velocity_1e5_m_per_s": 2.73, "resistivity_times_mean_free_path_1e-16_ohm_m2": 24.2, "lowest_plasma_frequency_eV": 2.42, "highest_plasma_frequency_eV": 2.82, "resistivity_times_mean_free_path_along_best_axis_1e-16_ohm_m2": 19.7, "resistivity_times_mean_free_path_along_worst_axis_1e-16_ohm_m2": 28.2}, "ground_state": {"method": "r²SCAN", "program": "dft", "energy_above_hull_meV_per_atom": 0, "magnetic_order": "none"}, "notes_on_the_results": {"notes": ["The plasma frequency is 2.82 eV along a, 2.69 along c and 2.42 along b, with a root mean square of 2.65. On their own k-mesh, these sums have 0.56 states per eV and atom at the Fermi level.", "The resistivity times λ is 19.7 × 10⁻¹⁶ Ω m² along a, 26.3 along c and 28.2 along b, with a harmonic mean of 24.2."]}, "run_times": {"this_property": ["r²SCAN single point with band energies, 8 runs (16 atoms, 180 k-points): from 14 s (bands at 64 k-points) to 50 s (bands at 320 k-points) on 16 vCPUs, summing to 4.5 min.", "BoltzTraP2, band interpolation and Boltzmann transport, 4 runs (16 atoms): from 2 s (7 bands, 64 irreducible k-points) to 8 s (8 bands, 972 irreducible k-points) on 4 vCPUs (AMD EPYC), summing to 16 s.", "Together these used 74 vCPU-minutes."]}}